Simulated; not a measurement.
{"formula": "Y3Ni2Sn2", "space_group": "Immm", "property": "magnetic ground state among collinear orders", "method": {"name": "r²SCAN", "program": "dft", "known_error": "On metals of V to Ni other than oxides and halides in our tests, it told rightly whether a magnet has a net moment or is an antiferromagnet in 82 of 96, made strong magnets' net moments 14% too large on average, and gave moments to 13 of 22 that have no magnetic order. Its competing phases and elements may have used any of our builds. Put on one zero, their energies agreed within 0.13 meV per atom in nine of ten, but about one magnetic run in fifty ended in another state."}, "notes": ["The moments are spins alone, and a site's is that within a sphere whose radius is about 0.4 of its atom's shortest bond.", "The values with spin–orbit coupling rest on a further run, with no atom moved and the spins started along c. All the others leave it out.", "Plain r²SCAN's moments in the antiferromagnetic metals that we tested were about right where the measured ones are large, but 1 to 2 μB too high where those are about 2 μB or less. Plain r²SCAN also gives moments, small or large, to many metals that have no magnetic order."], "caution": "Some of these results are doubtful; see the notes after them.", "structure": {"cell": {"a": 4.389, "b": 4.224, "c": 17.649}, "sites": [["Y", "2a", 0, 0, 0], ["Y", "4j", 0.5, 0, 0.1731], ["Ni", "4i", 0, 0, 0.4372], ["Sn", "4j", 0.5, 0, 0.357]], "relaxed_in": "r²SCAN", "starting_structure": "a guess, made by putting other elements into a known structure and scaling its cell"}, "values": {"magnetic_order": "antiferromagnetic", "kind_of_order_is_decided_in_this_method": true, "net_moment_μB_per_formula_unit": 0.0, "site_moments_μB": {"Ni": [0.45, -0.45]}, "with_spin_orbit": {"sizes_of_spin_moments_μB": {"Ni": 0.45}}, "without_it_on_the_same_k_points": {"sizes_of_spin_moments_μB": {"Ni": 0.45}}, "list_of_orders": [{"order": "the ground state's order (spins opposed in all of the Ni–Ni pairs at 4.17 Å and all at 4.42 Å)", "energy_meV_per_magnetic_atom": -6.1}, {"order": "spins opposed in none of the Ni–Ni pairs at 4.17 Å and all at 4.42 Å (0.3 μB on Ni)", "energy_meV_per_magnetic_atom": -3.7}, {"order": "spins opposed in half of the Ni–Ni pairs at 4.17 Å and all at 4.42 Å (0.3 μB on Ni)", "energy_meV_per_magnetic_atom": -3.1}, {"order": "no moments", "energy_meV_per_magnetic_atom": 0}]}, "ground_state": {"method": "r²SCAN", "program": "dft", "energy_above_hull_meV_per_atom": 78}, "notes_on_the_results": {"notes": ["By their coarse meshes of k-points, the list's energies can be several meV off.", "Spins are parallel out to 2.22 Å, and opposed in all of the Ni–Ni pairs at 4.22 Å and in all at 4.39 Å. The spins form alternating (110) layers, 3.0 Å apart. Only some starts reach its moments, and DFT often gives such a metal moments that the real one lacks, so this one's may not be real.", "This is the lowest state found from 14 collinear starts. The list's distances and energies, per Ni, are from rougher runs with fewer k-points, on the structure relaxed from parallel spins. With the two compared states relaxed and with the full k-points, this state lies 14.9 meV per Ni below the state without moments."]}}